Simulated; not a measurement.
{"material": "amorphous Al₄₉Si₃₉La₁₂ oxide", "family": "silicate, aluminate and oxynitride glasses", "design": {"Al": 49, "Mg": 0, "Sr": 0, "La": 12, "Y": 0, "Sc": 0, "Ta": 0, "Ti": 0, "nitrogen": 0}, "nominal_atomic_percent": {"Al": 18.18, "Si": 14.47, "La": 4.45, "O": 62.89}, "method": "One small cell of this glass, which a learned potential quenched from the melt. r²SCAN in the DFT code relaxed the atoms without spin, in a cell whose volume the potential had set, and HSE06 was run on the result. A gap lies between a cell's highest filled and lowest empty levels at Γ, so tail and defect states count. The formation energy is from the elements' crystals and O₂ and N₂ molecules, with no correction. The quench is many orders of magnitude faster than any real melt's, and the glass has no hydrogen or pores, so a deposited film may be denser or lighter. This composition may crystallise or unmix when it is really melted.", "check_against_measurements": "None of these values has been checked against measurements.", "atoms_in_the_cell": {"Al": 15, "La": 3, "O": 51, "Si": 12}, "shows_crystalline_order": false, "formation_energy_ev_per_atom": -3.099, "r2scan_gap_ev": 3.992, "hse06_gap_ev": 5.441, "relaxation": {"converged": true, "steps": 8, "energy_change_ev": -0.095, "largest_force_left_ev_per_angstrom": 0.035}, "structure_from_the_learned_potential": {"cubic_cell_side_angstrom": 10.306, "positions_angstrom": {"Al": [[5.811, 5.384, 5.896], [10.109, 0.508, 5.462], [9.247, 4.912, 1.906], [8.192, 4.152, 6.202], [7.734, 9.94, 3.263], [8.151, 5.076, 9.131], [6.057, 4.486, 2.847], [6.424, 2.119, 4.968], [9.081, 2.039, 8.356], [0.668, 7.078, 2.632], [8.094, 7.491, 6.731], [3.558, 5.511, 3.942], [3.035, 10.09, 4.924], [8.345, 0.502, 0.115], [1.069, 1.973, 0.02]], "La": [[5.604, 2.273, 8.385], [3.938, 1.685, 2.438], [1.949, 2.676, 6.389]], "O": [[3.193, 1.539, 4.821], [3.368, 1.266, 7.978], [0.43, 1.965, 4.584], [4.5, 1.14, 0.028], [6.083, 1.053, 6.425], [4.034, 4.066, 9.336], [2.732, 5.019, 5.427], [5.305, 4.648, 1.287], [9.0, 10.112, 4.411], [6.938, 8.725, 6.293], [9.741, 1.589, 9.978], [1.311, 9.7, 5.551], [2.122, 7.429, 6.485], [6.43, 4.704, 9.198], [0.742, 5.261, 2.419], [3.14, 4.24, 2.812], [1.638, 2.768, 1.481], [6.08, 8.62, 9.342], [8.146, 2.579, 5.056], [4.557, 6.155, 6.818], [5.3, 5.37, 4.204], [6.323, 0.276, 4.221], [2.224, 5.303, 7.934], [4.416, 9.372, 5.684], [1.492, 3.134, 9.022], [6.264, 3.67, 6.187], [2.161, 5.116, 0.366], [8.038, 6.89, 8.532], [3.601, 9.118, 9.133], [9.079, 4.789, 0.207], [7.571, 1.346, 9.008], [1.984, 0.538, 10.226], [8.618, 3.766, 7.915], [9.795, 4.292, 5.37], [7.523, 5.877, 6.136], [4.377, 8.489, 1.242], [7.788, 0.435, 1.727], [7.545, 5.458, 2.664], [10.03, 1.354, 7.044], [5.8, 2.84, 3.443], [9.758, 7.963, 6.537], [1.72, 8.034, 1.665], [7.265, 8.228, 3.137], [3.399, 7.089, 3.325], [3.157, 9.745, 3.17], [9.277, 3.41, 2.787], [4.51, 6.573, 9.782], [0.681, 7.425, 4.285], [7.193, 7.09, 0.684], [9.352, 6.913, 2.039], [8.618, 9.164, 9.859]], "Si": [[0.82, 8.063, 5.722], [2.43, 4.428, 9.253], [1.91, 4.335, 1.779], [9.561, 3.063, 4.305], [2.953, 6.07, 6.684], [3.159, 8.326, 2.328], [7.755, 7.058, 2.208], [5.132, 5.108, 10.075], [4.632, 8.191, 9.962], [5.944, 9.854, 5.723], [7.546, 8.011, 9.685], [3.343, 0.419, 9.388]]}}, "structure_relaxed_by_dft": {"cubic_cell_side_angstrom": 10.306, "positions_angstrom": {"Al": [[5.82, 5.384, 5.896], [10.09, 0.492, 5.456], [9.256, 4.922, 1.91], [8.192, 4.126, 6.195], [7.727, 9.92, 3.269], [8.148, 5.073, 9.14], [6.035, 4.475, 2.842], [6.414, 2.097, 4.951], [9.075, 2.024, 8.363], [0.657, 7.099, 2.631], [8.092, 7.49, 6.729], [3.559, 5.533, 3.929], [3.027, 10.111, 4.941], [8.37, 0.479, 0.131], [1.084, 1.968, 0.018]], "La": [[5.621, 2.273, 8.382], [3.926, 1.646, 2.369], [1.881, 2.71, 6.364]], "O": [[3.176, 1.56, 4.84], [3.357, 1.304, 7.977], [0.41, 1.932, 4.557], [4.564, 1.138, 10.292], [6.068, 1.044, 6.424], [4.035, 4.078, 9.346], [2.716, 5.052, 5.409], [5.296, 4.676, 1.282], [8.989, 10.05, 4.435], [6.926, 8.718, 6.295], [9.76, 1.58, 9.972], [1.307, 9.699, 5.56], [2.125, 7.437, 6.504], [6.431, 4.701, 9.205], [0.755, 5.266, 2.443], [3.148, 4.243, 2.813], [1.643, 2.786, 1.475], [6.096, 8.659, 9.391], [8.136, 2.573, 5.037], [4.556, 6.146, 6.821], [5.294, 5.363, 4.204], [6.312, 0.268, 4.218], [2.226, 5.27, 7.907], [4.398, 9.368, 5.686], [1.511, 3.126, 9.024], [6.267, 3.671, 6.169], [2.153, 5.131, 0.369], [8.018, 6.892, 8.532], [3.62, 9.145, 9.102], [9.087, 4.763, 0.209], [7.574, 1.317, 9.024], [2.059, 0.568, 10.3], [8.602, 3.76, 7.918], [9.821, 4.243, 5.389], [7.538, 5.868, 6.128], [4.351, 8.542, 1.23], [7.834, 0.42, 1.747], [7.532, 5.436, 2.665], [10.026, 1.37, 7.032], [5.792, 2.818, 3.41], [9.755, 7.968, 6.55], [1.709, 8.065, 1.674], [7.247, 8.208, 3.128], [3.418, 7.113, 3.322], [3.148, 9.766, 3.18], [9.279, 3.409, 2.784], [4.522, 6.604, 9.79], [0.698, 7.428, 4.293], [7.193, 7.063, 0.679], [9.337, 6.887, 2.05], [8.637, 9.139, 9.872]], "Si": [[0.824, 8.064, 5.733], [2.434, 4.427, 9.259], [1.914, 4.35, 1.783], [9.554, 3.046, 4.298], [2.953, 6.074, 6.678], [3.149, 8.349, 2.327], [7.732, 7.036, 2.213], [5.133, 5.131, 10.066], [4.634, 8.227, 9.961], [5.927, 9.848, 5.719], [7.552, 8.009, 9.701], [3.366, 0.444, 9.373]]}}, "run_times": ["a learned potential's quench at 7 K/ps in LAMMPS, 4 melts to a run, 4 runs (399 to 404 atoms): 5,442 to 5,492 s each on 4 vCPUs (AMD EPYC).", "a learned potential's quench of 6 small cells in LAMMPS (81 atoms): 210 s on 4 vCPUs (AMD EPYC).", "r²SCAN relaxation, 6 runs (78 to 81 atoms): 26 to 59 s each on 16 vCPUs (AMD EPYC, Intel Xeon).", "r²SCAN single point, 6 runs (78 to 81 atoms): 5 to 16 s each on 16 vCPUs (AMD EPYC, Intel Xeon).", "HSE06 single point, 6 runs (78 to 81 atoms): 12 to 23 s each on 16 vCPUs (AMD EPYC)."]}